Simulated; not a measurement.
{"series": "Guests in Ti₂AlC, on the C site", "what_changes": "the guest", "about": "These values are gathered from the members' own records, and the series may have further members that aren't given here. A pair of members is compared in the methods that have both. The methods disagree on it if two put it in opposite orders, each by more than any stated margin, and it's otherwise too close to tell if one is within that margin. Signs are counted likewise. A percentage is null where the mean size is within the margin. Agreement between methods doesn't show that they're right.", "quantities": [{"quantity": "the solution energy from the guest's element, with the replaced atom going to its own pure element, in eV", "methods_and_checks": ["Calculated in the DFT code at 0 K, at r²SCAN's structures, which began from a learned potential's search. The other methods are single points. These solution energies haven't been checked against measurements."], "members": [{"member": "Be", "r²SCAN": 4.53, "PBEsol": 4.37, "RPBE": 4.12, "optB86b-vdW": 4.31}, {"member": "Si", "r²SCAN": 3.82, "PBEsol": 3.48, "RPBE": 3.45, "optB86b-vdW": 3.54}, {"member": "Fe", "r²SCAN": 5.74, "PBEsol": 4.79, "RPBE": 4.88, "optB86b-vdW": 4.83}, {"member": "Co", "r²SCAN": 5.72, "PBEsol": 5.18, "RPBE": 5.1, "optB86b-vdW": 5.09}, {"member": "Ni", "r²SCAN": 3.33, "PBEsol": 3.11, "RPBE": 2.94, "optB86b-vdW": 3.13}, {"member": "Cu", "r²SCAN": 5.95, "PBEsol": 5.68, "RPBE": 5.53, "optB86b-vdW": 5.6}, {"member": "Zn", "r²SCAN": 5.83, "PBEsol": 5.55, "RPBE": 5.49, "optB86b-vdW": 5.49}, {"member": "Ga", "r²SCAN": 5.07, "PBEsol": 4.81, "RPBE": 4.83, "optB86b-vdW": 4.8}, {"member": "Ge", "r²SCAN": 4.16, "PBEsol": 3.85, "RPBE": 3.94, "optB86b-vdW": 3.88}, {"member": "Ru", "r²SCAN": 5.88, "PBEsol": 5.71, "RPBE": 5.49, "optB86b-vdW": 5.64}, {"member": "Rh", "r²SCAN": 4.94, "PBEsol": 4.82, "RPBE": 4.53, "optB86b-vdW": 4.77}, {"member": "Pd", "r²SCAN": 6.01, "PBEsol": 5.74, "RPBE": 5.6, "optB86b-vdW": 5.7}, {"member": "Ag", "r²SCAN": 4.66, "PBEsol": 4.33, "RPBE": 4.28, "optB86b-vdW": 4.44}, {"member": "Cd", "r²SCAN": 8.29, "PBEsol": 7.84, "RPBE": 7.83, "optB86b-vdW": 7.76}, {"member": "In", "r²SCAN": 8.07, "PBEsol": 7.67, "RPBE": 7.72, "optB86b-vdW": 7.63}, {"member": "Sn", "r²SCAN": 7.49, "PBEsol": 7.09, "RPBE": 7.09, "optB86b-vdW": 7.06}, {"member": "Sb", "r²SCAN": 6.79, "PBEsol": 6.35, "RPBE": 6.39, "optB86b-vdW": 6.36}, {"member": "Ir", "r²SCAN": 5.15, "PBEsol": 5.09, "RPBE": 4.73, "optB86b-vdW": 4.98}, {"member": "Pt", "r²SCAN": 5.34, "PBEsol": 5.21, "RPBE": 5.0, "optB86b-vdW": 5.13}, {"member": "Au", "r²SCAN": 6.46, "PBEsol": 6.12, "RPBE": 5.96, "optB86b-vdW": 6.12}, {"member": "Bi", "r²SCAN": 8.57, "PBEsol": 8.07, "RPBE": 8.14, "optB86b-vdW": 8.06}], "agreement": {"margin": 0.05, "PBEsol against r²SCAN": {"on_each_member's_sign": {"agree": 21, "disagree": 0}, "on_each_pair's_order": {"agree": 199, "disagree": 2, "too_close_to_tell": 9}, "mean_difference": -0.33, "mean_absolute_difference_as_percent_of_the_mean_size": 5.7, "mean_absolute_difference_in_changes_between_members_as_percent_of_their_mean_size": 12.3}, "RPBE against r²SCAN": {"on_each_member's_sign": {"agree": 21, "disagree": 0}, "on_each_pair's_order": {"agree": 203, "disagree": 2, "too_close_to_tell": 5}, "mean_difference": -0.417, "mean_absolute_difference_as_percent_of_the_mean_size": 7.2, "mean_absolute_difference_in_changes_between_members_as_percent_of_their_mean_size": 7.5}, "optB86b-vdW against r²SCAN": {"on_each_member's_sign": {"agree": 21, "disagree": 0}, "on_each_pair's_order": {"agree": 202, "disagree": 2, "too_close_to_tell": 6}, "mean_difference": -0.356, "mean_absolute_difference_as_percent_of_the_mean_size": 6.1, "mean_absolute_difference_in_changes_between_members_as_percent_of_their_mean_size": 11.5}}}]}